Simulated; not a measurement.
{"series": "In clusters on Rh(111)", "what_changes": "the number of atoms", "about": "These values are gathered from the members' own records, and the series may have further members that aren't given here. A pair of members is compared in the methods that have both. The methods disagree on it if two put it in opposite orders, each by more than any stated margin, and it's otherwise too close to tell if one is within that margin. Signs are counted likewise. A percentage is null where the mean size is within the margin. Agreement between methods doesn't show that they're right.", "quantities": [{"quantity": "binding of the last atom, against a lone adatom, in eV", "methods_and_checks": ["Slab DFT in our DFT code, on the lowest flat and heaped clusters that a search with learned potentials and DFT found. Each semilocal method relaxed those, and any hybrid's or VASP's values are single points. A positive binding is a gain. One that breaks or much stretches a bond of the slab counts as reacted, and is used only where no other was found, or where most clusters react. A cluster is heaped if an atom sits on top of others, or stands over 1.2 Å above one and clearly further from the slab, so an upright one counts. Any other is called flat, and can be tilted, puckered or even three-dimensional. Either may be a saddle. This method missed our own marks against measurements. In r²SCAN+rVV10, dimers' binding on metals had a median error of 47% (0.09 eV; always guessing the measured median gives 34%), too strong in 6 of 14, with the right sign in 10 of 11 changes over 0.1 eV. Lone atoms' binding, nearly all on metals, had a median error of 26% (0.53 eV; always guessing the measured median gives 15%), too strong in 21 of 26, with the right sign in 48 of 62 changes over 0.1 eV. Whether the flat cluster of six is the lower gave the observed wetting in 50 of 59 pairs, and wrongly said 'wets' in 9 and 'does not wet' in 0, while guessing that metals alone are wetted gets 50. No nitride, silica or passivated face was among these. The search can miss a form's lowest cluster, and the slab, its mesh or a sheet's cell can be too small. A search of twice the effort from another seed, on 25 random pairs whose surface mostly stays intact, ended over 0.1 eV lower for 8 of 129 structures and as much higher for 1 (by at most 1.2 eV, or 11% of that one's binding against free atoms). It found 6 forms that the first hadn't, and missed 3. With a denser mesh (and a metal one layer thicker) or a wider sheet, the binding per atom of 12 clusters of four against free atoms moved by at most 0.09 eV (2%). Heaped less flat moved by at most 0.11 eV (10% of its mean size), but for one case whose new search missed the lowest heap, by 2.0 eV."], "members": [{"member": "2 atoms", "note": "Its own record lists doubts.", "PBEsol": 0.06, "r²SCAN+rVV10": 0.06, "RPBE": 0.01}, {"member": "3 atoms", "note": "Its own record lists doubts.", "PBEsol": 0.14, "r²SCAN+rVV10": 0.11, "RPBE": 0.01}, {"member": "4 atoms", "note": "Its own record lists doubts.", "PBEsol": 0.14, "r²SCAN+rVV10": 0.17, "RPBE": 0.04}, {"member": "5 atoms", "note": "Its own record lists doubts.", "PBEsol": 0.13, "r²SCAN+rVV10": 0.17, "RPBE": 0.03}, {"member": "6 atoms", "note": "Its own record lists doubts.", "PBEsol": 0.15, "r²SCAN+rVV10": 0.14, "RPBE": -0.03}], "agreement": {"margin": 0.05, "all methods": {"on_each_member's_sign": {"agree": 0, "disagree": 0, "too_close_to_tell": 5}, "on_each_pair's_order": {"agree": 0, "disagree": 0, "too_close_to_tell": 10}}, "r²SCAN+rVV10 against PBEsol": {"on_each_member's_sign": {"agree": 5, "disagree": 0}, "on_each_pair's_order": {"agree": 3, "disagree": 0, "too_close_to_tell": 7}, "mean_difference": 0.006, "mean_absolute_difference_as_percent_of_the_mean_size": 17.7, "mean_absolute_difference_in_changes_between_members_as_percent_of_their_mean_size": null}, "RPBE against PBEsol": {"on_each_member's_sign": {"agree": 0, "disagree": 0, "too_close_to_tell": 5}, "on_each_pair's_order": {"agree": 0, "disagree": 0, "too_close_to_tell": 10}, "mean_difference": -0.112, "mean_absolute_difference_as_percent_of_the_mean_size": 90.3, "mean_absolute_difference_in_changes_between_members_as_percent_of_their_mean_size": null}}}, {"quantity": "heaped less flat, for the whole cluster (positive if flat is lower), in eV", "methods_and_checks": ["Slab DFT in our DFT code, on the lowest flat and heaped clusters that a search with learned potentials and DFT found. Each semilocal method relaxed those, and any hybrid's or VASP's values are single points. A positive binding is a gain. One that breaks or much stretches a bond of the slab counts as reacted, and is used only where no other was found, or where most clusters react. A cluster is heaped if an atom sits on top of others, or stands over 1.2 Å above one and clearly further from the slab, so an upright one counts. Any other is called flat, and can be tilted, puckered or even three-dimensional. Either may be a saddle. This method missed our own marks against measurements. In r²SCAN+rVV10, dimers' binding on metals had a median error of 47% (0.09 eV; always guessing the measured median gives 34%), too strong in 6 of 14, with the right sign in 10 of 11 changes over 0.1 eV. Lone atoms' binding, nearly all on metals, had a median error of 26% (0.53 eV; always guessing the measured median gives 15%), too strong in 21 of 26, with the right sign in 48 of 62 changes over 0.1 eV. Whether the flat cluster of six is the lower gave the observed wetting in 50 of 59 pairs, and wrongly said 'wets' in 9 and 'does not wet' in 0, while guessing that metals alone are wetted gets 50. No nitride, silica or passivated face was among these. The search can miss a form's lowest cluster, and the slab, its mesh or a sheet's cell can be too small. A search of twice the effort from another seed, on 25 random pairs whose surface mostly stays intact, ended over 0.1 eV lower for 8 of 129 structures and as much higher for 1 (by at most 1.2 eV, or 11% of that one's binding against free atoms). It found 6 forms that the first hadn't, and missed 3. With a denser mesh (and a metal one layer thicker) or a wider sheet, the binding per atom of 12 clusters of four against free atoms moved by at most 0.09 eV (2%). Heaped less flat moved by at most 0.11 eV (10% of its mean size), but for one case whose new search missed the lowest heap, by 2.0 eV."], "members": [{"member": "4 atoms", "note": "Its own record lists doubts.", "PBEsol": 1.28, "r²SCAN+rVV10": 1.37, "RPBE": 0.93}, {"member": "5 atoms", "note": "Its own record lists doubts.", "PBEsol": 1.09, "r²SCAN+rVV10": 1.2, "RPBE": 0.84}, {"member": "6 atoms", "note": "Its own record lists doubts.", "PBEsol": 1.16, "r²SCAN+rVV10": 1.22, "RPBE": 0.82}], "agreement": {"margin": 0.05, "all methods": {"on_each_member's_sign": {"agree": 3, "disagree": 0}, "on_each_pair's_order": {"agree": 2, "disagree": 0, "too_close_to_tell": 1}}, "r²SCAN+rVV10 against PBEsol": {"on_each_member's_sign": {"agree": 3, "disagree": 0}, "on_each_pair's_order": {"agree": 2, "disagree": 0, "too_close_to_tell": 1}, "mean_difference": 0.0867, "mean_absolute_difference_as_percent_of_the_mean_size": 7.4, "mean_absolute_difference_in_changes_between_members_as_percent_of_their_mean_size": 26.3}, "RPBE against PBEsol": {"on_each_member's_sign": {"agree": 3, "disagree": 0}, "on_each_pair's_order": {"agree": 2, "disagree": 0, "too_close_to_tell": 1}, "mean_difference": -0.313, "mean_absolute_difference_as_percent_of_the_mean_size": 26.6, "mean_absolute_difference_in_changes_between_members_as_percent_of_their_mean_size": 52.6}}}]}